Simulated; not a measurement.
{"formula": "Mo3MnB4", "space_group": "Pmm2", "property": "magnetic ground state among collinear orders", "method": {"name": "r²SCAN", "program": "dft", "known_error": "On metals of V to Ni other than oxides and halides in our tests, it told rightly whether a magnet has a net moment or is an antiferromagnet in 82 of 96, made strong magnets' net moments 14% too large on average, and gave moments to 13 of 22 that have no magnetic order. Its competing phases and elements may have used any of our builds. Put on one zero, their energies agreed within 0.13 meV per atom in nine of ten, but about one magnetic run in fifty ended in another state."}, "notes": ["The moments are spins alone, and a site's is that within a sphere whose radius is about 0.4 of its atom's shortest bond.", "A label such as Mo1 counts that element's sites, in the structure's order.", "Moments that are too large can reverse the polarisation's sign, as they do in iron.", "In our tests r²SCAN made most magnetic metals' net moments too large, a few by over half. A weak moment can be several times too large, and even a large one may not be real."], "caution": "Some of these results are doubtful; see the notes after them.", "structure": {"cell": {"a": 3.06, "b": 3.13, "c": 8.296}, "sites": [["Mo", "1a", 0, 0, 0], ["Mo", "1b", 0, 0.5, 0.49], ["Mo", "1c", 0.5, 0, 0.7039], ["Mn", "1d", 0.5, 0.5, 0.2111], ["B", "1a", 0, 0, 0.2794], ["B", "1b", 0, 0.5, 0.7934], ["B", "1c", 0.5, 0, 0.4008], ["B", "1d", 0.5, 0.5, 0.9174]], "relaxed_in": "r²SCAN", "starting_structure": "a guess, made by putting other elements into another crystal's structure, and relaxing or resizing it with learned potentials"}, "values": {"magnetic_order": "ferromagnetic", "kind_of_order_is_decided_in_this_method": true, "net_moment_μB_per_formula_unit": 2.73, "magnetisation_T": 0.4, "site_moments_μB": {"Mo1": 0.04, "Mn": 2.64, "B1": -0.06}, "spin_polarisation_at_fermi_level_percent": -5, "list_of_orders": [{"order": "parallel spins", "energy_meV_per_magnetic_atom": 0}, {"order": "spins opposed in none of the Mn–Mn pairs at 3.06 Å, none at 3.13 Å and all at 8.30 Å", "energy_meV_per_magnetic_atom": 11.5}, {"order": "spins opposed in half of the Mn–Mn pairs at 3.06 Å, none at 3.13 Å and none at 8.30 Å", "energy_meV_per_magnetic_atom": 22}, {"order": "spins opposed in all of the Mn–Mn pairs at 3.06 Å, none at 3.13 Å and none at 8.30 Å", "energy_meV_per_magnetic_atom": 37}]}, "ground_state": {"method": "r²SCAN", "program": "dft", "energy_above_hull_meV_per_atom": 10}, "notes_on_the_results": {"notes": ["By their coarse meshes of k-points, the list's energies can be several meV off.", "The polarisation is averaged over about 0.1 eV, and is negative since it favours the minority spin.", "Learned potentials relaxed some other structures of this formula and put them higher, and DFT didn't calculate them, so one may still be lower.", "This is the lowest state found from 16 collinear starts. The list's distances and energies, per Mn, are from rougher runs with fewer k-points, on the structure relaxed from parallel spins. With the two compared states relaxed and with the full k-points, the best other state lies 9.1 meV per Mn higher. The list leaves out further states, from +39 up."]}}